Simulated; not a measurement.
{"formula": "Ca2GdRuO6", "space_group": "Pc", "property": "effective masses", "method": {"name": "r²SCAN without spin–orbit coupling or phonons, as the bare bands' conductivity masses, averaged over each edge's carriers at 300 K", "program": "The DFT code and BoltzTraP2 26.3.1", "known_error": "We have no test on magnets or on bands as narrow as its holes', whose masses depend strongly on the functional, and whose real carriers often hop as small polarons."}, "notes": ["A carrier's mass is the harmonic mean over directions.", "The distance to the next band is the least at one k-point, among the states within 0.1 eV of the edge.", "Spin–orbit coupling on its heavy atoms can change the masses markedly.", "The moments are held in their order, which a real crystal may have lost at 300 K. Another order, even of nearly the same energy, can halve or double a heavy mass.", "Values are capped at 50 mₑ. A heavier mass is only rough, and the interpolation's noise can make it far too light.", "Coordinates of k are in the reciprocal axes of the conventional cell.", "The remaining notes are on the crystal's structure and ground state.", "r²SCAN can choose the wrong magnetic order, or give one to a crystal that really has none."], "caution": "Some of these results are doubtful; see the notes after them.", "values": {"electron_mass_mₑ": 2.5, "electron_masses_by_direction_mₑ": {"along b": 1.3, "along a": 2.4, "normal to the ab plane": "over 50"}, "electron_density_of_states_mass_mₑ": 3.4, "effective_density_of_conduction_states_at_300_K_per_cm3": 1.6e+20, "conduction_bottom_at": "zone-boundary point k = (0, 0, 0.5)", "distance_to_the_next_conduction_band_of_its_spin_eV": 0.09, "hole_mass_mₑ": 4.7, "hole_masses_by_direction_mₑ": {"along b": 3.1, "at 8° from a": 4.2, "at 8° from the normal to the ab plane": 12}, "hole_density_of_states_mass_mₑ": 4.9, "effective_density_of_valence_states_at_300_K_per_cm3": 2.7e+20, "valence_top_at": "zone-boundary point k = (0.5, 0.5, −1)", "distance_to_the_next_valence_band_of_its_spin_eV": 0.05}, "structure": {"cell": {"a": 5.499, "b": 5.825, "c": 9.692, "beta": 124.65}, "sites": [["Ca", "2a", 0, 0.1897, 0], ["Ca", "2a", 0.2644, 0.2433, 0.7463], ["Gd", "2a", 0.5293, 0.3159, 0.491], ["Ru", "2a", 0.7631, 0.2492, 0.2456], ["O", "2a", 0.1201, 0.1943, 0.4735], ["O", "2a", 0.4191, 0.3079, 0.0183], ["O", "2a", 0.5279, 0.0779, 0.3029], ["O", "2a", 0.6606, 0.4743, 0.819], ["O", "2a", 0.8517, 0.0364, 0.6727], ["O", "2a", 0.9957, 0.4322, 0.1932]], "relaxed_in": "r²SCAN", "starting_structure": "a guess, made by putting other elements into another crystal's structure, and relaxing or resizing it with learned potentials"}, "ground_state": {"method": "r²SCAN", "program": "dft", "energy_above_hull_meV_per_atom": 0, "magnetic_order": "antiferromagnetic"}, "notes_on_the_results": {"notes": ["Electrons, whose edge lies at the zone-boundary point k = (0, 0, 0.5): 1.27 mₑ along b, 2.39 along a and 72 normal to the ab plane, with a harmonic mean of 2.47. Their density-of-states mass, with all bands and valleys, is 3.38 mₑ. At the edge's own wavevector, the next band of its spin lies 0.24 eV higher. Among the states within 0.1 eV of the edge, that vertical distance falls to about 0.09 eV.", "The gap of these bands, 1.43 eV, is well under HSE06's, 2.74, so their edges may be other states than the real ones, or have other shapes.", "The remaining notes are on the crystal's structure and ground state.", "Without a U, the gap in r²SCAN of a compound with moments on an open d shell can be several times too narrow.", "The ground state leaves out spin–orbit coupling, which is strong on Ru, and can change or remove the moments, and with them the order and any gap."]}, "run_times": {"this_property": ["r²SCAN single point with band energies, 5 runs (20 atoms, 150 k-points, spin-polarised): from 91 s (bands at 101 k-points) to 3.7 min (bands at 320 k-points) on 16 vCPUs (Intel Xeon), summing to 12 min.", "BoltzTraP2, band interpolation and Boltzmann transport (20 atoms, 12 bands, 620 irreducible k-points): 8 s on 4 vCPUs (AMD EPYC).", "Together these used 3.3 vCPU-hours."]}}